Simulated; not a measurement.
{"material": "F-43m TmNiSb(110) on P6₃/mmc K₃Bi(10-10)", "family": "junctions of semiconductors and insulators", "design": {"substrate": "K3Bi", "film": "TmNiSb", "fit": 1}, "method": "One abrupt interface between two stoichiometric slabs in vacuum, at 0 K, with the film strained to the substrate. Indices are on the axes of each space group's standard setting. Each crystal was relaxed beforehand in r²SCAN+rVV10 in VASP. The learned potential PET-MAD ranked its faces and endings, and with D3 chose the arrangement, and but for magnetic metals and some other magnets set the film's thinning and inner displacements and each slab's far face, which DFT holds as they are. r²SCAN+rVV10 in our DFT code (PAW, 480 eV, dipole correction) relaxed up to 6 Å on each side of the interface, and the same atoms of each slab alone, for up to three pairs of endings. The values are those of the pair with the highest work of separation less the cost of its two cuts, which is the potential's less what the bare slabs gain in DFT. Band edges are those of the unstrained bulk crystals in HSE06, plus any spin–orbit shift, lined up by the atoms' potentials in each slab's middle, and followed to the interface along any field there. The spin–orbit shifts of K₃Bi are HSE06's own, on that build. They're how far the whole zone's edges move, against the mean potential, when the coupling is turned on. The spin–orbit shifts of TmNiSb are from r²SCAN in VASP.", "check_against_measurements": {"summary": "The valence offsets were compared with published measurements on 103 pairs, whatever face was measured, and the conduction offsets on 40, many of them derived from measured gaps. They were 0.91 and 0.93 eV off (root mean square). Half of the valence offsets were within 0.38 eV, but 19 missed by over 1 eV, and the worst by 3.9 eV. Sorted afterwards, those with a face that is said to be made neutral by a partly filled plane, or with a warning of a field, did no better than predicting no change, and those with a gap of over 6 eV were about 1.2 eV off. The work and the dipole are unchecked. About a fifth of the library was added after this comparison: most of its magnets, ordered alloys and semimetals, every crystal of over 24 atoms, and those with Pr, Nd or a noble gas.", "properties": {"valence offset": {"bar": "missed, with a mean error in a change of 0.92 eV, against a bar of 0.35 and 1.76 for predicting no change", "least_change_taken_as_resolved": "0.95 eV"}, "conduction offset": {"bar": "missed, with a mean error in a change of 0.70 eV, against a bar of 0.35 and 1.42 for predicting no change", "least_change_taken_as_resolved": "0.95 eV"}}}, "known_limit": "Where our DFT code holds a lanthanide's 4f shell in the core, it uses pslibrary's PAW files with an added f projector. That projector was set by agreement with VASP, so a repeat in VASP isn't wholly independent. Our DFT code often warns that a k-mesh, which is shifted off Γ, lacks the crystal's symmetry. For 107 bulk crystals with that warning, the HSE06 gaps were within 0.1 eV of VASP's. Its effect on the slabs is untested.", "warnings": ["The 4f electrons of Tm are held in the core, as for a trivalent atom, by pslibrary's PAW files with an added f projector that was set by agreement with VASP.", "Nothing tests how far the two crystals would react in time, or whether this interface could be grown. Other faces, endings or oxygen contents can give very different values."], "caution": "Some of these results are doubtful; see the notes after them.", "substrate": {"formula": "K3Bi", "space_group": "P6_3/mmc", "lattice_lengths_A": [6.129, 6.129, 10.856], "face": "(10-10)", "cells_in_the_ending": 1, "outer_planes_before_relaxing": "K, K₂Bi at 1.8 Å (the cut goes through a plane of K₂, and leaves it partly filled, with K)", "on_the_relaxed_bare_face": "each element's outermost atom lies at a depth of 0.0 Å for K and 1.8 Å for Bi", "hse06_gap_eV": 0.06, "r2scan_rvv10_gap_without_spin_orbit_coupling_eV": 0.44, "spin_orbit_coupling_included": true, "bare_ionisation_energy_eV": 2.24, "bare_electron_affinity_eV": 2.18}, "film": {"formula": "TmNiSb", "space_group": "F-43m", "lattice_lengths_A": [6.233, 6.233, 6.233], "face": "(110)", "cells_in_the_ending": 1, "outer_planes_before_relaxing": "TmNiSb, TmNiSb at 2.2 Å", "on_the_relaxed_bare_face": "each element's outermost atom lies at a depth of 0.0 Å for Sb, 0.1 Å for Tm and 0.3 Å for Ni", "note": "The lattice lengths are the unstrained crystal's, and the bare levels the strained film's.", "hse06_gap_eV": 0.38, "r2scan_rvv10_gap_without_spin_orbit_coupling_eV": 0.36, "spin_orbit_coupling_included": true, "bare_ionisation_energy_eV": 3.89, "bare_electron_affinity_eV": 3.51}, "fit": "5 cells of TmNiSb(110) on 2 of K₃Bi(10-10), with [001] along [1-210], in 133.1 Å² and 230 atoms; the film is strained by −1.5% and −1.7% in the plane and +1.2% along its normal", "values": {"valence_offset_eV": 0.53, "conduction_offset_eV": 0.85, "work_of_separation_J_per_m2": 0.69, "shortest_distance_across_A": 2.79, "interface_dipole_eV": 2.18, "alignment": "a broken gap (type III), with the lower conduction edge in K₃Bi and the higher valence edge in TmNiSb"}, "standard_errors": {"valence_offset_eV": 0.2, "conduction_offset_eV": 0.2, "interface_dipole_eV": 0.2}, "definitions": {"valence_offset_eV": "The film's valence edge less the substrate's.", "conduction_offset_eV": "The film's conduction edge less the substrate's.", "work_of_separation_J_per_m2": "The energy to part the interface into two relaxed slabs, with the film still strained.", "shortest_distance_across_A": "The shortest distance between an atom of the substrate and one of the film.", "interface_dipole_eV": "How far joining raises the film's levels against the substrate's, from where a common vacuum level puts them.", "standard_errors": "Rough allowances for tied endings, a field in a slab, charge in r²SCAN's bands or a semimetal's gap on the k-mesh. They aren't statistical, and leave out the method's own error."}, "search": ["the learned potential PET-MAD, with D3's dispersion, relaxed 32 placings, and has a work of separation of 0.70 J/m² for this one", "K₃Bi ends, before relaxing and in one cell of its face, in K, K₂Bi at 1.8 Å (the cut goes through a plane of K₂, and leaves it partly filled, with K)", "TmNiSb ends, before relaxing and in one cell of its face, in TmNiSb, TmNiSb at 2.2 Å", "the potential has no spin, and was given Y in place of Tm"], "other_endings": [], "bonding": "shortest distance across 2.79 Å (Ni–Bi, the film's atom first); contacts within 1.17 times their covalent radii and 0.7 Å of both atoms' shortest: Ni–Bi 0.8 per nm² at 2.79 Å, Tm–Bi 2.3 per nm² at 3.17–3.24 Å, Ni–K 3.8 per nm² at 3.21–3.40 Å, Sb–K 7.5 per nm² at 3.25–3.71 Å, Tm–K 2.3 per nm² at 3.75–3.86 Å", "structure": {"cell_A": [[6.129, 0.0, 0.0], [0.0, 21.713, 0.0], [0.0, 0.0, 61.44]], "symbols": "K K K Bi K K Bi K K K K Bi K K Bi K K K K Bi K K Bi K K K K Bi K K Bi K K K K Bi K K Bi K K K K Bi K K Bi K K K K Bi K K Bi K K K K Bi K K Bi K K K K Bi K K Bi K K K K Bi K K Bi K Tm Ni Sb Tm Ni Sb Tm Ni Sb Tm Ni Sb Tm Ni Sb Tm Ni Sb Tm Ni Sb Tm Ni Sb Tm Ni Sb Tm Ni Sb Tm Ni Sb Tm Ni Sb Tm Ni Sb Tm Ni Sb Tm Ni Sb Tm Ni Sb Tm Ni Sb Tm Ni Sb Tm Ni Sb Tm Ni Sb Tm Ni Sb Tm Ni Sb Tm Ni Sb Tm Ni Sb Tm Ni Sb Tm Ni Sb Tm Ni Sb Tm Ni Sb Tm Ni Sb Tm Ni Sb Tm Ni Sb Tm Ni Sb Tm Ni Sb Tm Ni Sb Tm Ni Sb Tm Ni Sb Tm Ni Sb Tm Ni Sb Tm Ni Sb Tm Ni Sb Tm Ni Sb Tm Ni Sb Tm Ni Sb Tm Ni Sb Tm Ni Sb Tm Ni Sb Tm Ni Sb Tm Ni Sb Tm Ni Sb Tm Ni Sb", "substrate_atoms": 80, "positions_from_the_learned_potential_A": [[3.07, 8.15, 6.57], [6.13, 4.6, 8.3], [6.13, 0.83, 8.3], [0.0, 8.14, 8.43], [3.06, 6.32, 10.13], [3.06, 9.96, 10.14], [3.06, 2.71, 9.93], [6.13, 8.14, 11.94], [6.13, 2.71, 11.8], [3.06, 4.53, 13.63], [3.06, 0.9, 13.63], [3.06, 8.14, 13.63], [0.0, 6.33, 15.4], [0.0, 9.96, 15.4], [0.0, 2.71, 15.4], [3.06, 8.14, 17.17], [3.06, 2.71, 17.17], [6.13, 4.53, 18.94], [6.13, 0.9, 18.94], [6.13, 8.14, 18.94], [3.06, 6.33, 20.71], [3.06, 9.96, 20.71], [3.06, 2.71, 20.71], [6.13, 8.14, 22.48], [6.13, 2.71, 22.48], [3.06, 4.53, 24.25], [3.06, 0.9, 24.25], [3.06, 8.14, 24.25], [0.0, 6.33, 26.02], [0.0, 9.96, 26.02], [0.0, 2.71, 26.02], [2.93, 8.06, 27.98], [3.12, 2.69, 27.89], [5.88, 4.6, 29.48], [0.18, 0.76, 29.01], [5.92, 8.01, 29.77], [2.47, 5.53, 31.78], [2.55, 9.45, 31.72], [4.32, 2.26, 31.47], [1.26, 1.1, 32.21], [3.07, 19.0, 6.57], [6.13, 15.45, 8.3], [6.13, 11.69, 8.3], [0.0, 19.0, 8.43], [3.06, 17.18, 10.13], [3.06, 20.81, 10.14], [3.06, 13.57, 9.93], [6.13, 18.99, 11.94], [6.13, 13.57, 11.8], [3.06, 15.39, 13.63], [3.06, 11.76, 13.63], [3.06, 19.0, 13.63], [0.0, 17.18, 15.4], [0.0, 20.81, 15.4], [0.0, 13.57, 15.4], [3.06, 19.0, 17.17], [3.06, 13.57, 17.17], [6.13, 15.39, 18.94], [6.13, 11.76, 18.94], [6.13, 19.0, 18.94], [3.06, 17.18, 20.71], [3.06, 20.81, 20.71], [3.06, 13.57, 20.71], [6.13, 19.0, 22.48], [6.13, 13.57, 22.48], [3.06, 15.39, 24.25], [3.06, 11.76, 24.25], [3.06, 19.0, 24.25], [0.0, 17.18, 26.02], [0.0, 20.81, 26.02], [0.0, 13.57, 26.02], [3.16, 18.93, 27.73], [3.02, 13.51, 27.82], [5.77, 15.72, 29.24], [5.68, 11.46, 29.7], [0.17, 19.09, 29.43], [2.53, 17.42, 31.57], [3.55, 20.56, 31.11], [4.84, 14.11, 32.03], [1.79, 13.74, 32.01], [2.18, 1.04, 54.82], [0.52, 3.2, 54.61], [5.23, 1.03, 54.87], [5.2, 20.58, 52.51], [3.62, 1.03, 52.52], [2.13, 20.58, 52.53], [2.13, 1.04, 50.25], [0.59, 20.58, 50.25], [5.19, 1.03, 50.25], [5.2, 3.21, 48.02], [3.65, 1.04, 48.02], [2.12, 20.58, 48.02], [2.13, 1.04, 45.79], [0.59, 20.58, 45.79], [5.19, 1.03, 45.79], [5.2, 20.58, 43.56], [3.65, 1.04, 43.56], [2.12, 3.21, 43.55], [2.13, 1.04, 41.33], [0.59, 3.21, 41.33], [5.19, 1.03, 41.32], [5.2, 20.59, 39.04], [3.64, 1.03, 39.04], [2.12, 20.59, 39.06], [2.16, 1.03, 36.73], [0.55, 20.58, 36.77], [5.2, 1.07, 36.71], [5.23, 20.55, 34.51], [3.64, 1.06, 34.46], [2.17, 20.52, 34.46], [2.18, 5.38, 54.82], [0.52, 7.55, 54.61], [5.23, 5.37, 54.87], [5.2, 3.21, 52.51], [3.62, 5.38, 52.52], [2.13, 3.21, 52.53], [2.13, 5.38, 50.25], [0.59, 3.21, 50.25], [5.19, 5.38, 50.25], [5.2, 7.55, 48.02], [3.65, 5.38, 48.02], [2.12, 3.21, 48.02], [2.13, 5.38, 45.79], [0.59, 3.21, 45.79], [5.19, 5.38, 45.79], [5.2, 3.21, 43.56], [3.65, 5.38, 43.56], [2.12, 7.55, 43.55], [2.13, 5.38, 41.33], [0.59, 7.55, 41.33], [5.19, 5.38, 41.32], [5.19, 3.2, 39.05], [3.65, 5.38, 39.09], [2.1, 3.19, 39.06], [2.14, 5.39, 36.86], [0.56, 3.21, 36.79], [5.21, 5.38, 36.79], [5.18, 3.29, 34.36], [3.62, 5.43, 34.76], [2.11, 3.29, 34.59], [2.18, 9.72, 54.82], [0.52, 11.89, 54.61], [5.23, 9.72, 54.87], [5.2, 7.55, 52.51], [3.62, 9.72, 52.52], [2.13, 7.55, 52.53], [2.13, 9.72, 50.25], [0.59, 7.55, 50.25], [5.19, 9.72, 50.25], [5.2, 11.89, 48.02], [3.65, 9.72, 48.02], [2.12, 7.55, 48.02], [2.13, 9.72, 45.79], [0.59, 7.55, 45.79], [5.19, 9.72, 45.79], [5.2, 7.55, 43.56], [3.65, 9.72, 43.56], [2.12, 11.89, 43.55], [2.13, 9.72, 41.33], [0.59, 11.89, 41.33], [5.19, 9.72, 41.32], [5.2, 7.55, 39.06], [3.66, 9.72, 39.09], [2.12, 7.55, 39.1], [2.15, 9.71, 36.86], [0.55, 7.55, 36.79], [5.22, 9.72, 36.79], [5.27, 7.56, 34.43], [3.66, 9.69, 34.74], [2.19, 7.56, 34.57], [2.18, 14.06, 54.82], [0.52, 16.23, 54.61], [5.23, 14.06, 54.87], [5.2, 11.89, 52.51], [3.62, 14.06, 52.52], [2.13, 11.89, 52.53], [2.13, 14.06, 50.25], [0.59, 11.89, 50.25], [5.19, 14.06, 50.25], [5.2, 16.23, 48.02], [3.65, 14.06, 48.02], [2.12, 11.89, 48.02], [2.13, 14.06, 45.79], [0.59, 11.89, 45.79], [5.19, 14.06, 45.79], [5.2, 11.89, 43.56], [3.65, 14.06, 43.56], [2.12, 16.23, 43.55], [2.13, 14.06, 41.33], [0.59, 16.23, 41.33], [5.19, 14.06, 41.32], [5.21, 11.9, 39.05], [3.65, 14.06, 39.07], [2.12, 11.89, 39.08], [2.15, 14.04, 36.8], [0.57, 11.88, 36.79], [5.19, 14.05, 36.75], [5.26, 11.87, 34.42], [3.67, 14.03, 34.56], [2.18, 11.81, 34.59], [2.18, 18.41, 54.82], [0.52, 20.57, 54.61], [5.23, 18.4, 54.87], [5.2, 16.23, 52.51], [3.62, 18.4, 52.52], [2.13, 16.23, 52.53], [2.13, 18.41, 50.25], [0.59, 16.23, 50.25], [5.19, 18.4, 50.25], [5.2, 20.58, 48.02], [3.65, 18.41, 48.02], [2.12, 16.23, 48.02], [2.13, 18.41, 45.79], [0.59, 16.23, 45.79], [5.19, 18.4, 45.79], [5.2, 16.23, 43.56], [3.65, 18.41, 43.56], [2.12, 20.58, 43.55], [2.13, 18.41, 41.33], [0.59, 20.58, 41.33], [5.19, 18.4, 41.32], [5.2, 16.23, 39.05], [3.65, 18.41, 39.07], [2.11, 16.23, 39.07], [2.14, 18.41, 36.82], [0.57, 16.22, 36.8], [5.2, 18.39, 36.78], [5.26, 16.23, 34.4], [3.63, 18.4, 34.67], [2.18, 16.21, 34.62]], "relaxed_positions_A": [[3.07, 8.15, 6.57], [6.13, 4.6, 8.3], [6.13, 0.83, 8.3], [0.0, 8.14, 8.43], [3.06, 6.32, 10.13], [3.06, 9.96, 10.14], [3.06, 2.71, 9.93], [6.13, 8.14, 11.94], [6.13, 2.71, 11.8], [3.06, 4.53, 13.63], [3.06, 0.9, 13.63], [3.06, 8.14, 13.63], [0.0, 6.33, 15.4], [0.0, 9.96, 15.4], [0.0, 2.71, 15.4], [3.06, 8.14, 17.17], [3.06, 2.71, 17.17], [6.13, 4.53, 18.94], [6.13, 0.9, 18.94], [6.13, 8.14, 18.94], [3.06, 6.33, 20.71], [3.06, 9.96, 20.71], [3.06, 2.71, 20.71], [6.13, 8.14, 22.48], [6.13, 2.71, 22.48], [3.06, 4.53, 24.25], [3.06, 0.9, 24.25], [3.06, 8.14, 24.25], [0.0, 6.33, 26.02], [0.0, 9.96, 26.02], [0.0, 2.71, 26.02], [2.92, 8.05, 27.97], [3.12, 2.72, 27.91], [5.87, 4.64, 29.55], [0.19, 0.83, 29.05], [5.92, 8.06, 29.79], [2.39, 5.48, 31.85], [2.56, 9.46, 31.75], [4.28, 2.3, 31.55], [1.2, 1.08, 32.27], [3.07, 19.0, 6.57], [6.13, 15.45, 8.3], [6.13, 11.69, 8.3], [0.0, 19.0, 8.43], [3.06, 17.18, 10.13], [3.06, 20.81, 10.14], [3.06, 13.57, 9.93], [6.13, 18.99, 11.94], [6.13, 13.57, 11.8], [3.06, 15.39, 13.63], [3.06, 11.76, 13.63], [3.06, 19.0, 13.63], [0.0, 17.18, 15.4], [0.0, 20.81, 15.4], [0.0, 13.57, 15.4], [3.06, 19.0, 17.17], [3.06, 13.57, 17.17], [6.13, 15.39, 18.94], [6.13, 11.76, 18.94], [6.13, 19.0, 18.94], [3.06, 17.18, 20.71], [3.06, 20.81, 20.71], [3.06, 13.57, 20.71], [6.13, 19.0, 22.48], [6.13, 13.57, 22.48], [3.06, 15.39, 24.25], [3.06, 11.76, 24.25], [3.06, 19.0, 24.25], [0.0, 17.18, 26.02], [0.0, 20.81, 26.02], [0.0, 13.57, 26.02], [3.16, 18.93, 27.72], [3.0, 13.49, 27.82], [5.74, 15.75, 29.31], [5.69, 11.5, 29.78], [0.16, 19.15, 29.38], [2.29, 17.6, 31.72], [3.59, 20.61, 31.13], [4.85, 14.08, 32.12], [1.8, 13.8, 32.04], [2.2, 1.01, 54.73], [0.54, 3.18, 54.52], [5.25, 1.01, 54.78], [5.21, 20.55, 52.42], [3.64, 1.01, 52.42], [2.15, 20.55, 52.44], [2.15, 1.01, 50.15], [0.6, 20.55, 50.15], [5.2, 1.01, 50.15], [5.21, 3.18, 47.92], [3.67, 1.01, 47.92], [2.14, 20.55, 47.92], [2.15, 1.01, 45.69], [0.6, 20.55, 45.69], [5.2, 1.01, 45.69], [5.21, 20.55, 43.46], [3.67, 1.01, 43.46], [2.14, 3.18, 43.46], [2.15, 1.01, 41.23], [0.6, 3.18, 41.23], [5.2, 1.01, 41.23], [5.2, 20.56, 38.98], [3.66, 1.01, 38.99], [2.13, 20.57, 39.01], [2.17, 1.01, 36.72], [0.56, 20.56, 36.79], [5.22, 1.05, 36.72], [5.23, 20.53, 34.6], [3.7, 1.04, 34.52], [2.17, 20.5, 34.47], [2.2, 5.36, 54.73], [0.54, 7.52, 54.52], [5.25, 5.35, 54.78], [5.21, 3.18, 52.42], [3.64, 5.35, 52.42], [2.15, 3.18, 52.44], [2.15, 5.36, 50.15], [0.6, 3.18, 50.15], [5.2, 5.35, 50.15], [5.21, 7.53, 47.92], [3.67, 5.36, 47.92], [2.14, 3.18, 47.92], [2.15, 5.36, 45.69], [0.6, 3.18, 45.69], [5.2, 5.35, 45.69], [5.21, 3.18, 43.46], [3.67, 5.36, 43.46], [2.14, 7.53, 43.46], [2.15, 5.36, 41.23], [0.6, 7.53, 41.23], [5.2, 5.35, 41.23], [5.19, 3.18, 39.01], [3.67, 5.36, 39.04], [2.12, 3.17, 39.01], [2.16, 5.36, 36.83], [0.57, 3.19, 36.81], [5.24, 5.35, 36.79], [5.17, 3.24, 34.45], [3.64, 5.4, 34.8], [2.1, 3.25, 34.61], [2.2, 9.7, 54.73], [0.54, 11.87, 54.52], [5.25, 9.69, 54.78], [5.21, 7.52, 52.42], [3.64, 9.7, 52.42], [2.15, 7.53, 52.44], [2.15, 9.7, 50.15], [0.6, 7.53, 50.15], [5.2, 9.7, 50.15], [5.21, 11.87, 47.92], [3.67, 9.7, 47.92], [2.14, 7.53, 47.92], [2.15, 9.7, 45.69], [0.6, 7.53, 45.69], [5.2, 9.7, 45.69], [5.21, 7.53, 43.46], [3.67, 9.7, 43.46], [2.14, 11.87, 43.46], [2.15, 9.7, 41.23], [0.6, 11.87, 41.23], [5.2, 9.7, 41.23], [5.2, 7.53, 39.01], [3.68, 9.7, 39.04], [2.13, 7.53, 39.04], [2.17, 9.69, 36.83], [0.56, 7.53, 36.81], [5.25, 9.71, 36.78], [5.26, 7.54, 34.54], [3.67, 9.68, 34.79], [2.18, 7.54, 34.57], [2.2, 14.04, 54.73], [0.54, 16.21, 54.52], [5.25, 14.04, 54.78], [5.21, 11.87, 52.42], [3.64, 14.04, 52.42], [2.15, 11.87, 52.44], [2.15, 14.04, 50.15], [0.6, 11.87, 50.15], [5.2, 14.04, 50.15], [5.21, 16.21, 47.92], [3.67, 14.04, 47.92], [2.14, 11.87, 47.92], [2.15, 14.04, 45.69], [0.6, 11.87, 45.69], [5.2, 14.04, 45.69], [5.21, 11.87, 43.46], [3.67, 14.04, 43.46], [2.14, 16.21, 43.46], [2.15, 14.04, 41.23], [0.6, 16.21, 41.23], [5.2, 14.04, 41.23], [5.21, 11.87, 39.01], [3.67, 14.04, 39.02], [2.13, 11.87, 39.03], [2.15, 14.02, 36.8], [0.58, 11.86, 36.8], [5.21, 14.03, 36.78], [5.25, 11.9, 34.48], [3.7, 14.02, 34.66], [2.18, 11.81, 34.59], [2.2, 18.38, 54.73], [0.54, 20.55, 54.52], [5.25, 18.38, 54.78], [5.21, 16.21, 52.42], [3.64, 18.38, 52.42], [2.15, 16.21, 52.44], [2.15, 18.38, 50.15], [0.6, 16.21, 50.15], [5.2, 18.38, 50.15], [5.21, 20.55, 47.92], [3.67, 18.38, 47.92], [2.14, 16.21, 47.92], [2.15, 18.38, 45.69], [0.6, 16.21, 45.69], [5.2, 18.38, 45.69], [5.21, 16.21, 43.46], [3.67, 18.38, 43.46], [2.14, 20.55, 43.46], [2.15, 18.38, 41.23], [0.6, 20.55, 41.23], [5.2, 18.38, 41.23], [5.2, 16.2, 39.01], [3.67, 18.39, 39.02], [2.13, 16.21, 39.02], [2.15, 18.39, 36.8], [0.58, 16.2, 36.82], [5.23, 18.35, 36.78], [5.24, 16.16, 34.48], [3.65, 18.36, 34.75], [2.16, 16.18, 34.64]], "largest_force_eV_per_A": 0.062}, "notes_on_the_results": {"warnings": ["K₃Bi's bare levels, and so the dipole, are those of its partly filled plane, and may be far from a real surface's. So may the line-up, where the crystals hardly bond.", "Spin–orbit coupling may close or invert K₃Bi's gap, so its edges may be out by a few tenths of an eV.", "In r²SCAN's narrower gaps the two crystals' bands overlap, so charge that passes between them may make the offsets too small.", "The joined cell has rearranged, moving an atom of K in K₃Bi by 2.2 Å, and another search could end elsewhere.", "The comparison with measurements had no search of the whole zone, and took every spin–orbit shift from r²SCAN, so it doesn't test how the edges of K₃Bi are found here."]}, "run_times": ["structure search with the learned potential PET-MAD and D3 (230 atoms): 343 s on 16 vCPUs (AMD EPYC).", "r²SCAN+rVV10 potentials and edges of a bulk crystal in our DFT code, 2 runs (3 to 8 atoms): 7 to 8 s each on 16 vCPUs (AMD EPYC).", "HSE06 band edges of a bulk crystal in our DFT code (8 atoms): 17 s on 16 vCPUs (AMD EPYC).", "HSE06 band edges of a bulk crystal in our DFT code (3 atoms): 15 s on 16 vCPUs (AMD EPYC).", "r²SCAN+rVV10 relaxation of a slab in our DFT code (230 atoms): 2,291 s on 60 vCPUs (Intel Xeon).", "r²SCAN+rVV10 single point of a slab in our DFT code (230 atoms): 796 s on 60 vCPUs (Intel Xeon).", "r²SCAN+rVV10 relaxation of a slab in our DFT code, 2 runs (80 to 150 atoms): 155 to 1,239 s each on 16 vCPUs (Intel Xeon).", "r²SCAN+rVV10 single point of a slab in our DFT code, 2 runs (80 to 150 atoms): 114 to 348 s each on 16 vCPUs (Intel Xeon).", "HSE06 band edges of K₃Bi, at listed points and over the zone, in our DFT code (8 atoms): 13 s on 16 vCPUs (Intel Xeon).", "HSE06 band edges of K₃Bi over the zone, without and with spin–orbit coupling, each started from r²SCAN, in our DFT code (8 atoms): 55 s on 16 vCPUs (Intel Xeon).", "HSE06 band edges of TmNiSb, at listed points and over the zone, in our DFT code (3 atoms): 11 s on 16 vCPUs (AMD EPYC)."]}